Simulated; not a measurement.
{"formula": "Fr2NiH4", "space_group": "P4_2/mnm", "property": "effective masses", "method": {"name": "r²SCAN without spin–orbit coupling or phonons, as the bare bands' conductivity masses, averaged over each edge's carriers at 300 K", "program": "The DFT code and BoltzTraP2 26.3.1"}, "notes": ["A carrier's mass is the harmonic mean over directions.", "The distance to the next band is the least at one k-point, among the states within 0.1 eV of the edge.", "A density-of-states mass gives the effective density of states at 300 K, and can lie under the conductivity mass where a band isn't parabolic.", "Spin–orbit coupling on its heavy atoms can change the masses markedly.", "The remaining notes are on the crystal's structure and ground state.", "Nearly all the compounds of Fr from which the hull is built are copies of like elements' compounds, so a missing competing phase is likelier than usual.", "The gap in r²SCAN is typically 20 to 30% too narrow, by our tests."], "caution": "Some of these results are doubtful; see the notes after them.", "structure": {"cell": {"a": 6.18, "c": 8.833}, "sites": [["Fr", "4d", 0, 0.5, 0.25], ["Ni", "2a", 0, 0, 0], ["H", "4e", 0, 0, 0.1726], ["H", "4f", 0.1747, 0.1747, 0]], "relaxed_in": "r²SCAN", "starting_structure": "a guess, made by putting other elements into another crystal's structure, with its cell estimated from like compounds, by learned potentials and a fit to DFT's volumes"}, "values": {"electron_mass_mₑ": 1.7, "electron_masses_by_direction_mₑ": {"in the ab plane": 3.0, "along c": 0.88}, "electron_density_of_states_mass_mₑ": 2.5, "effective_density_of_conduction_states_at_300_K_per_cm3": 9.7e+19, "conduction_bottom_at": "Γ", "distance_to_the_next_conduction_band_eV": 0.03, "hole_mass_mₑ": 19, "hole_masses_by_direction_mₑ": {"in the ab plane": 26, "along c": 13}, "hole_density_of_states_mass_mₑ": 17, "effective_density_of_valence_states_at_300_K_per_cm3": 1.7e+21, "valence_top_at": "Γ", "distance_to_the_next_valence_band_eV": 0.0}, "ground_state": {"method": "r²SCAN", "program": "dft", "energy_above_hull_meV_per_atom": 0, "magnetic_order": "none"}, "notes_on_the_results": {"notes": ["HSE06 puts the conduction bottom at A, so the electrons' masses may differ from these.", "The gap of these bands, 2.00 eV, is well under HSE06's with spin–orbit coupling, 3.42, but HSE06 can overstate the gaps of such compounds, so either may be the nearer."], "on_the_method": {"known_error": "We have no test on bands as narrow as its holes', whose masses depend strongly on the functional, and whose real carriers often hop as small polarons."}}, "run_times": {"this_property": ["r²SCAN single point with band energies, 3 runs (14 atoms, 36 k-points): from 18 s (bands at 1 k-point) to 42 s (bands at 38 k-points) on 4 vCPUs (Intel Xeon), summing to 90 s.", "r²SCAN single point with band energies, 4 runs (14 atoms, 36 k-points): from 19 s (bands at 129 k-points) to 33 s (bands at 320 k-points) on 16 vCPUs (Intel Xeon), summing to 1.9 min.", "BoltzTraP2, band interpolation and Boltzmann transport (14 atoms, 10 bands, 415 irreducible k-points): 10 s on 4 vCPUs (AMD EPYC).", "Together these used 37 vCPU-minutes."]}}